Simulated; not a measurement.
{"material": "amorphous Ge₂₆Te₇₄", "family": "chalcogenide glasses", "design": {"Ge": 26, "As": 0, "Sb": 0, "Si": 0, "Ga": 0, "chalcogens": {"Te": 100}}, "nominal_atomic_percent": {"Ge": 26, "Te": 74.0}, "method": "One small cell of this glass, which a learned potential quenched from the melt. r²SCAN-D3 in the DFT code relaxed the atoms without spin, in a cell whose volume the potential had set, and HSE06 was run on the result. A gap lies between a cell's highest filled and lowest empty levels at Γ. The gap without tail states leaves about four orbitals per hundred atoms out of each band. The formation energy is from the elements' crystals, with no correction. The quench is many orders of magnitude faster than any real melt's, and the glass has no hydrogen or pores, so a deposited film may be denser or lighter. This composition may crystallise or unmix when it is really melted. In tests r²SCAN-D3 lowered the potential's resting cells by 20 to 75 meV/atom, so the potential's structures are approximate.", "check_against_measurements": "None of these values has been checked against measurements.", "atoms_in_the_cell": {"Ge": 21, "Te": 60}, "shows_crystalline_order": false, "formation_energy_ev_per_atom": 0.06, "r2scan_gap_ev": 0.689, "r2scan_gap_without_tail_states_ev": 1.033, "hse06_gap_ev": 0.974, "hse06_gap_without_tail_states_ev": 1.402, "relaxation": {"converged": true, "steps": 30, "energy_change_ev": -3.482, "largest_force_left_ev_per_angstrom": 0.039}, "structure_from_the_learned_potential": {"cubic_cell_side_angstrom": 14.215, "positions_angstrom": {"Ge": [[2.115, 3.002, 0.574], [0.14, 5.642, 1.464], [9.283, 6.369, 6.449], [9.767, 12.057, 4.137], [5.951, 3.99, 0.436], [10.526, 1.606, 8.818], [5.209, 3.324, 11.517], [12.946, 8.422, 13.351], [7.781, 7.18, 1.401], [1.264, 8.187, 13.3], [6.057, 11.199, 4.654], [11.976, 2.753, 0.567], [2.849, 12.728, 5.874], [8.767, 11.721, 1.889], [13.339, 0.081, 6.571], [9.687, 0.167, 5.045], [2.303, 1.138, 13.081], [10.806, 5.304, 9.995], [2.006, 11.804, 0.1], [9.702, 10.437, 14.189], [11.884, 8.936, 11.087]], "Te": [[1.52, 0.736, 5.724], [13.404, 5.518, 10.316], [13.558, 7.662, 4.913], [3.365, 6.227, 9.623], [11.777, 0.047, 1.092], [0.692, 12.799, 2.113], [12.658, 11.762, 6.888], [5.348, 5.656, 12.685], [12.245, 10.41, 0.638], [12.219, 11.188, 4.236], [11.921, 1.457, 4.85], [10.034, 4.097, 7.783], [14.193, 0.033, 12.528], [8.363, 10.605, 5.797], [8.005, 1.383, 3.429], [1.456, 7.144, 3.211], [5.942, 5.418, 4.403], [8.352, 4.619, 1.283], [7.027, 11.371, 8.833], [0.012, 3.046, 2.237], [6.219, 11.332, 2.027], [9.361, 8.292, 3.163], [10.847, 8.248, 7.387], [1.442, 4.268, 6.535], [4.802, 9.506, 11.975], [13.348, 2.763, 12.431], [4.488, 3.431, 7.769], [13.701, 8.142, 9.298], [4.114, 3.341, 2.225], [6.198, 2.744, 5.598], [2.277, 11.082, 3.926], [11.481, 11.467, 10.473], [6.295, 1.762, 13.291], [5.919, 8.933, 9.479], [9.415, 12.105, 12.157], [2.786, 2.595, 10.909], [3.456, 13.737, 9.497], [6.703, 3.227, 9.414], [2.608, 11.479, 8.159], [0.844, 11.402, 12.012], [9.631, 4.101, 12.005], [8.915, 14.199, 7.542], [5.314, 7.362, 2.226], [13.108, 1.206, 8.9], [2.397, 6.821, 7.12], [5.328, 13.526, 5.607], [5.91, 13.167, 10.657], [12.018, 6.366, 0.494], [2.986, 9.445, 0.684], [9.674, 7.761, 9.989], [9.008, 0.033, 0.919], [1.792, 5.54, 13.619], [13.105, 4.999, 5.571], [6.723, 7.016, 6.563], [10.154, 5.775, 4.059], [8.335, 8.347, 13.346], [4.278, 9.392, 5.3], [3.951, 13.474, 13.871], [9.664, 1.438, 11.301], [2.251, 8.718, 10.856]]}}, "structure_relaxed_by_dft": {"cubic_cell_side_angstrom": 14.215, "positions_angstrom": {"Ge": [[2.277, 3.494, 0.571], [14.21, 5.974, 1.516], [8.97, 4.891, 6.095], [9.574, 11.988, 4.102], [6.317, 3.753, 0.539], [10.635, 1.46, 8.751], [5.647, 3.297, 11.491], [12.781, 8.569, 13.153], [8.258, 6.832, 1.881], [1.104, 9.049, 13.317], [5.755, 11.273, 4.196], [12.004, 3.179, 0.557], [2.559, 12.749, 5.753], [8.694, 12.01, 1.796], [13.278, 0.058, 6.357], [9.57, 0.065, 5.125], [2.472, 1.672, 13.025], [10.867, 5.171, 10.235], [2.219, 12.212, 0.063], [9.599, 10.487, 0.064], [11.354, 8.863, 10.966]], "Te": [[1.438, 0.865, 5.649], [13.42, 5.817, 10.463], [14.044, 7.723, 5.607], [2.654, 5.944, 10.675], [11.874, 0.391, 0.392], [0.703, 13.118, 2.012], [12.543, 11.804, 6.654], [5.526, 5.469, 12.951], [12.099, 10.686, 0.447], [11.995, 11.06, 4.065], [11.779, 1.364, 4.673], [10.9, 3.943, 7.852], [0.09, 0.763, 12.445], [7.947, 10.408, 5.365], [7.661, 1.322, 3.859], [1.089, 7.623, 3.154], [4.956, 5.713, 3.895], [8.52, 4.238, 1.895], [6.322, 11.626, 8.444], [0.156, 3.366, 2.214], [6.148, 11.536, 1.618], [9.951, 7.564, 3.818], [9.455, 7.446, 7.076], [2.789, 4.467, 6.742], [4.864, 9.377, 11.908], [13.624, 3.455, 12.607], [5.307, 1.768, 7.959], [13.215, 8.301, 9.171], [4.334, 3.079, 2.184], [6.108, 2.963, 5.637], [1.478, 11.262, 3.872], [10.831, 11.414, 10.462], [6.815, 1.701, 13.186], [6.066, 8.95, 9.48], [8.597, 11.454, 12.029], [3.265, 2.535, 10.642], [2.728, 13.625, 9.464], [7.163, 3.264, 9.399], [2.212, 11.408, 7.974], [0.766, 11.519, 12.232], [9.546, 3.741, 12.026], [8.889, 14.137, 7.615], [5.73, 7.381, 1.866], [13.13, 0.741, 8.839], [3.977, 6.516, 8.158], [4.915, 13.571, 5.103], [5.325, 13.032, 10.478], [11.902, 6.469, 0.381], [3.252, 9.914, 0.685], [9.215, 7.253, 9.935], [9.15, 0.318, 1.165], [2.149, 6.078, 14.211], [0.115, 5.143, 6.415], [5.788, 7.64, 5.845], [10.985, 5.03, 4.174], [8.687, 8.067, 13.795], [3.96, 9.446, 4.763], [4.078, 13.996, 13.836], [10.435, 1.232, 11.33], [2.277, 8.687, 10.883]]}}, "run_times": ["a learned potential's quench at 0.5 K/ps in LAMMPS, 4 melts to a run, 4 runs (400 atoms): 6,241 to 7,500 s each on 4 vCPUs (AMD EPYC).", "a learned potential's quench of 6 small cells in LAMMPS (81 atoms): 251 s on 4 vCPUs (AMD EPYC).", "r²SCAN-D3 relaxation, 6 runs (80 to 81 atoms): 329 to 722 s each on 16 vCPUs (AMD EPYC, Intel Xeon).", "r²SCAN-D3 single point, 6 runs (80 to 81 atoms): 10 to 16 s each on 16 vCPUs (AMD EPYC).", "HSE06 single point, 6 runs (80 to 81 atoms): 29 to 68 s each on 16 vCPUs (AMD EPYC, Intel Xeon)."]}